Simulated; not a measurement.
{"property": "local vibrational modes of a defect", "host": "zinc-blende ZnS", "formula": "ZnS", "defect": "a vacancy of Zn paired with an interstitial H", "symbol": "v_Zn–H_i", "charge": "-1", "space_group_of_the_host": "F-43m", "series": ["Local modes of an interstitial H paired with another defect, in zinc-blende ZnS", "Local modes of v_Zn–H_i in zinc-blende ZnS, by charge", "Local modes of v_Zn–H_i(-1) across hosts"], "method": "Every value is calculated by DFT, and not measured, in the plane-wave PAW program VASP 6.6.1, and is in the meta-GGA r²SCAN unless it's under another method's name. The cell has 64 sites, on the lattice of r²SCAN in our DFT code, with a shifted 2×2×2 k-mesh, a cutoff of 500 eV and the PAW files H_GW, S_GW and Zn_GW. Its charge has a uniform background, and its forces no correction for that. Each run began with a rough one in PBEsol, from neutral atoms, whose mismatch in charge can set off a BRMIX warning there. The form and spin that it starts from were the lowest at this charge in HSE06, in a search of many sites, shapes and spins in our DFT code, on an earlier build, in which this charge is stable for some Fermi levels. That leaves out states whose carrier spreads into the host's bands. Such a search misses a lower form in about 4% of cases. r²SCAN relaxed that start, and moved the light atom (H#1) by ±0.02 Å along three axes. The other force constants began as the perfect supercell's in r²SCAN, with guessed springs for new bonds. Those that a local mode needs were then calculated, by further moves along it, until at least 95% of it lay along calculated moves. That analysis is by our own code. To compare methods, r²SCAN, the screened hybrid HSE06 and the GGAs PBEsol and RPBE were each set to relax the defect in a cell of 64 sites with one k-point, and to move it there along the highest of those modes, up to three (only the highest of a degenerate set), allowing for a small change in their shape. All keep that one lattice. Each method's own would change its values. A stretch's anharmonic levels solve Schrödinger's equation on r²SCAN's curve along that mode alone. That leaves out its coupling to bends, rotation and the neighbours' own motion, which matters most for H between two atoms or in a strong hydrogen bond. There is no dispersion term, spin–orbit coupling, temperature or zero-point expansion of the lattice.", "lab_check": "For modes of H, r²SCAN passed a check against 43 measured lines, mostly stretches, in Si, Ge, III–V and II–VI compounds and oxides. Taking the anharmonic fundamental where one is given, it was 3.3% off on average and 12% at worst, and its changes between defects in one host were 15% off, with the right sign in all 61 that were over 3%. Ten of those stretches have only a harmonic value, which was 5% too high on average. With the same anharmonic shifts, HSE06 was about 4% off (mostly too high), PBEsol 6% (mostly too low) and RPBE 3%. Over both H and heavier atoms, 45 isotope shifts were 4.6% off. Most of the measured lines were read in abstracts, reviews and tables, and no mode in a gap of the host's bands was among them.", "known_error": "No larger cell was tried in this host. In silicon, a cell of this size with this k-mesh mostly gave wavenumbers up to 3% lower than one of 216 sites, and another structure for H beside Pt or Ag. Harder PAW files at 950 eV changed 115 defects' modes by 0.5% on average and 7% at most. Moving every atom changed three defects' by at most 0.2%. A mode near a band's edge can count as local in one cell and not in another, and one can be missed if it's weakly localised, above all in a gap, or if it lies mostly on a displaced neighbour. Under 1,000 cm⁻¹ HSE06's values, which come from its forces, are now and then rough. ", "definitions": "A local mode here lies outside the perfect crystal's phonon bands (over 1% above their top, or in a gap and 2.5% clear of them), and has at least 30% of its kinetic energy on the light atoms and their neighbours. The defect's other atoms may have modes of their own, which are given apart, and only where they were calculated and lie over 2% above the bands. The point group is that of the atoms within about 3 Å of the defect, to 0.05 Å. Modes that it makes degenerate are given as one, at their mean, since the cell's shape and its k-points can split them, and can lower the point group too. Wavenumbers are harmonic unless they're called anharmonic, and are for each element's commonest isotope. Whether a mode shows in infrared absorption or Raman scattering isn't calculated. A light atom's force constants and own wavenumbers are with every other atom held, along its three principal axes, and aren't lines of a spectrum. Its quartiles are those of the wavenumbers among which its kinetic energy along that axis is shared once all atoms move. Inside the host's bands these are rough, since they rest mostly on the perfect crystal's force constants, and are no sharp lines. A small v is a vacancy.", "structure_in_r²SCAN": {"shape": "One H lies between the sites, with 1 S at 1.36 Å. A 4-fold site of Zn is empty, 1.11 Å from the H.", "point_group": "C3v", "atoms_Å": {"H#1": "0.000 0.000 0.000", "S#2": "0.785 0.786 0.785", "S#3": "-1.929 -1.927 0.670", "S#4": "-1.929 0.672 -1.929", "S#5": "0.671 -1.928 -1.929"}, "largest_force_left_eV/Å": 0.008}, "electrons_in_r²SCAN": {"net_spin_μB": 0, "least_gap_within_one_spin_at_the_k_point_eV": 3.44, "energies_of_other_net_spins_above_it_unrelaxed_with_64_sites_and_one_k_point_eV": {"2 μB": 3.44}}, "top_of_the_host's_phonon_bands_in_r²SCAN": "352 cm⁻¹, from the force constants of a perfect cell of 216 sites. Those lack the long-range field of the longest longitudinal optical waves, which may lie higher, or in a gap. Without that field a gap among the optical bands can also close, and a mode in it then isn't listed.", "local_modes": [{"r²SCAN_wavenumber_cm⁻¹": 2500, "degeneracy": 1, "lies": "611% above the host's phonon bands", "motion": "It mainly stretches S#2–H#1.", "shares_of_its_kinetic_energy": {"H#1": 0.97, "S#2": 0.03}, "moves_for_a_longest_of_1": {"H#1": "-0.58 -0.58 -0.58"}, "changes_of_bonds_with_those_moves": {"H#1–S#2": 1.03}, "direction_of_H#1's_move": "0° from a ⟨111⟩ direction", "isotopes_in_r²SCAN": [{"change": "D in place of H at H#1", "wavenumber_cm⁻¹": 1796, "shift_cm⁻¹": -704.6, "ratio_of_H's_to_D's": 1.392}, {"change": "³⁴S in place of ³²S at S#2", "wavenumber_cm⁻¹": 2498, "shift_cm⁻¹": -2.2}], "anharmonic_in_r²SCAN": {"fundamental_cm⁻¹": 2359, "change_from_the_harmonic_%": -5.6, "first_overtone_cm⁻¹": 4571, "fundamental_with_D_cm⁻¹": 1724, "ratio_of_H's_to_D's": 1.369, "change_in_S#2–H#1_in_Å_and_energy_in_eV": ["-0.299 1.824", "-0.150 0.336", "0.000 0.000", "0.150 0.189", "0.299 0.569", "0.449 0.970", "0.598 1.307"]}, "by_method_with_64_sites_and_one_k_point_cm⁻¹": {"r²SCAN": 2507, "HSE06": 2545, "PBEsol": 2351, "RPBE": 2441}, "methods'_range_as_%_of_their_mean": 7.9}, {"r²SCAN_wavenumber_cm⁻¹": 571, "degeneracy": 2, "split_in_this_cell_into_cm⁻¹": [571, 570], "lies": "62% above the host's phonon bands", "motion": "H#1 moves across its bond to S#2: a bend, or wag.", "shares_of_its_kinetic_energy": {"H#1": 0.93, "S#2": 0.06}, "isotopes_in_r²SCAN": [{"change": "D in place of H at H#1", "wavenumber_cm⁻¹": 422, "shift_cm⁻¹": -148.4, "ratio_of_H's_to_D's": 1.351}], "by_method_with_64_sites_and_one_k_point_cm⁻¹": {"r²SCAN": 577, "HSE06": 583, "PBEsol": 560, "RPBE": 559}, "methods'_range_as_%_of_their_mean": 4.3}, {"r²SCAN_wavenumber_cm⁻¹": 255, "degeneracy": 2, "split_in_this_cell_into_cm⁻¹": [255, 255], "lies": "in the gap between the host's phonon bands, from 219 to 274 cm⁻¹", "motion": "It's mostly a motion of other atoms, with under a tenth of its kinetic energy on H#1.", "shares_of_its_kinetic_energy": {"S#2": 0.36, "S#3": 0.07, "S#5": 0.07, "S#4": 0.07, "H#1": 0.04}, "isotopes_in_r²SCAN": [{"change": "D in place of H at H#1", "wavenumber_cm⁻¹": 249, "shift_cm⁻¹": -6.7, "ratio_of_H's_to_D's": 1.027}], "by_method_with_64_sites_and_one_k_point_cm⁻¹": {"r²SCAN": 258, "HSE06": 261, "PBEsol": 249, "RPBE": 260}, "methods'_range_as_%_of_their_mean": 4.7}], "light_atoms_in_r²SCAN": [{"atom": "H#1", "neighbours_Å": {"S#2": 1.361}, "principal_axes": [{"axis": "-0.58 -0.58 -0.58", "force_constant_eV/Å²": 22.5, "own_wavenumber_cm⁻¹": 2462, "quartiles_cm⁻¹": [2500, 2500, 2500]}, {"axis": "0.38 -0.82 0.44", "force_constant_eV/Å²": 1.14, "own_wavenumber_cm⁻¹": 554, "quartiles_cm⁻¹": [570, 570, 570]}, {"axis": "-0.72 0.04 0.69", "force_constant_eV/Å²": 1.13, "own_wavenumber_cm⁻¹": 553, "quartiles_cm⁻¹": [570, 570, 570]}], "harmonic_zero_point_energy_saved_by_D_meV": 64}], "bonds_by_method_with_64_sites_and_one_k_point_Å": {"H#1–S#2": {"r²SCAN": 1.36, "HSE06": 1.357, "PBEsol": 1.381, "RPBE": 1.367}}, "host_crystal": {"primitive_cell_Å": ["2.6951 -2.6951 0.0000", "-2.6951 0.0000 -2.6951", "2.6951 2.6951 0.0000"], "supercell_matrices": {"64 sites": [[-2, 0, 2], [-2, 0, -2], [-2, -4, -2]]}}, "run_times": ["r²SCAN relaxation, force constants and local modes, in VASP, in the small cell, on a 2×2×2 k-mesh (64 atoms): 6,226 s on 32 vCPUs (Intel Xeon).", "r²SCAN relaxation and displacements, in VASP, in the small cell (64 atoms): 1,018 s on 16 vCPUs (AMD EPYC).", "HSE06 relaxation and displacements, in VASP, in the small cell (64 atoms): 2,178 s on 32 vCPUs (AMD EPYC).", "PBEsol relaxation and displacements, in VASP, in the small cell (64 atoms): 281 s on 16 vCPUs (AMD EPYC).", "RPBE relaxation and displacements, in VASP, in the small cell (64 atoms): 604 s on 16 vCPUs (Intel Xeon).", "r²SCAN single point at another spin, in VASP, in the small cell (64 atoms): 257 s on 16 vCPUs (AMD EPYC)."]}